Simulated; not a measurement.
{"property": "how strain changes a point defect's energies", "host": "bixbyite Y2O3", "formula": "Y2O3", "defect": "Hf on a site of Y paired with a vacancy of O", "symbol": "Hf_Y–v_O", "method": "Plane-wave PAW DFT, in a supercell of 160 sites with one k-point away from Γ, Gaussian smearing of 0.01 eV and no symmetry, at 0 K and without vibrations, dispersion or spin–orbit coupling. Each charge starts from its own lowest site, structure and spin, which a search of many sites, rebonded shapes and random moves had found in r²SCAN and HSE06, without strain and with an older build. HSE06 relaxed the atoms to 0.005 eV/Å without strain, and to 0.01 at each strain of the series. DD-r²SCAN, r²SCAN and HSEsol each moved the atoms again, without strain. Each method has its own lattice and elastic constants, and its cutoff's middle is 510 eV in HSE06, 570 eV in DD-r²SCAN, 570 eV in r²SCAN and 570 eV in HSEsol. DD-r²SCAN is a dielectric-dependent global hybrid on r²SCAN, whose 26.7% of exact exchange is the inverse of r²SCAN's optical permittivity. Each relaxed cell was searched for lower electronic states, with an open shell's net spin held. A strained one starts from the unstrained structure and magnetic order, so another form may come lower under strain. Dipoles come from the stress less the perfect supercell's, averaged over the defect's own symmetry. Charged formation energies have Kumagai and Oba's correction, with r²SCAN's static permittivity and its slope in the strain. Their dipoles take the band edge's own slope, in place of the program's estimated offset.", "known_error": "Against measurements, and as a share of their mean size, HSE06 missed the volumes of 12 dopants in Si, Ge, GaAs and diamond by 20% on average, the pressure shifts of 16 levels in Si, Ge, GaAs and InP by 19%, and the traceless dipoles of 6 defects in Si and diamond by 26%, with every clear sign right. Most of those levels' shifts are largely the band's own. No other host was checked, and so no oxide or nitride.", "definitions": "Strain and stress are positive in tension. The conventional cell's a lies along x and its b in the plane of x and y, and tensors are listed as xx, yy, zz, yz, xz and xy. The elastic dipole is minus the formation energy's slope in the strain, with the atoms' chemical potentials fixed. The relaxation volume is that energy's slope in the pressure, where 1 Å³ is 6.24 meV/GPa. It's the crystal's change of volume at a fixed number of sites. An atom's listed neighbours are only its nearest, and may leave out bonds that are over about a tenth longer. So these volumes and the series leave out the new site that a vacancy's atom may take elsewhere, which its formation volume and enthalpy would include. A charged defect's values depend on where its electrons go, and have the Fermi level tied to the valence band's top unless they name the conduction band. Where a strain splits either edge, dipoles and slopes take its mean, while the series takes the highest valence state and the lowest conduction one. Under biaxial strain the crystal is a film on the named plane with a free face, and under uniaxial stress a bar along the named direction with free sides, both by linear elasticity. Slopes are for the printed orientation under each equivalent plane or direction. The series takes at each sign the one that lowers the energy most, as if the defect could turn. Each charge is oriented and turned by itself, so the difference of two charges' printed slopes needn't be a level's. The values hold only for the printed form and its copies under the host's symmetry. Any form on an unlike site or along an unlike bond wasn't strained, though it can lie close in energy and have slopes of the other sign.", "notes": ["By the search it can also take the charge -2, +2 and +3, at which it wasn't strained.", "All the methods share a supercell and k-point that needn't have the host's symmetry. Where an unpaired electron has nearly equal orbitals to choose from, that can pick one or turn the dipole.", "In DD-r²SCAN the program doubted the state or energy of the charge -1 (replaced_spins).", "r²SCAN has no value for the charge -1, since its spin was shared out differently."], "host_crystal": {"space_group": "Ia-3", "a_b_c_Å": {"HSE06": [10.587, 10.587, 10.587], "DD-r²SCAN": [10.566, 10.566, 10.566], "r²SCAN": [10.609, 10.609, 10.609], "HSEsol": [10.511, 10.511, 10.511]}, "volume_per_atom_Å3": {"HSE06": 14.83, "DD-r²SCAN": 14.75, "r²SCAN": 14.93, "HSEsol": 14.52}, "bulk_modulus_GPa": {"HSE06": 149, "DD-r²SCAN": 156, "r²SCAN": 149, "HSEsol": 157}, "elastic_constants_in_HSE06_GPa": {"C11": 226, "C12": 110, "C44": 76}, "band_gap_eV": {"HSE06": 5.69, "DD-r²SCAN": 6.87, "r²SCAN": 4.67, "HSEsol": 5.64}, "gap_under_pressure_meV_per_GPa": {"HSE06": 28.9, "DD-r²SCAN": 29.2, "r²SCAN": 27.2, "HSEsol": 27.0}, "dipole_to_add_per_unit_charge_for_the_conduction_band_in_HSE06_eV": [4.3, 4.3, 4.3, 0.0, 0.0, 0.0]}, "states": [{"charge": 1, "net_spin_μB": 0, "structure_in_HSE06": {"point_group_within_0.1_Å": "1", "in_words": "One Hf has 5 O at 2.07 to 2.19 Å, and lies on a site of Y, which in the perfect crystal has 6 neighbours at a mean 2.28 Å. A site of O, which in the perfect crystal has 4 neighbours at a mean 2.28 Å, is empty, with 3 Y at 2.29 to 2.35 Å and 1 Hf at 2.35 Å from its middle.", "nearest_atoms_Å": ["Hf 0.42 -0.83 -0.71", "O 1.92 -1.87 0.28", "O 1.92 0.26 -1.64", "O -0.34 -2.30 -1.99", "O -0.81 0.41 -2.00", "O -0.81 -1.95 0.71", "Y 0.78 1.89 2.35", "Y -1.95 1.90 -0.69", "Y -1.93 -0.45 1.99"]}, "Bader_charges_and_volumes_in_HSE06": "Hf +1.75 e and 22.0 Å³; the perfect host's O -1.49 e and 16.2 Å³; the perfect host's Y +2.23 e and 12.8 Å³", "elastic_dipole_eV": {"HSE06": [-6.1, -5.6, -5.8, 1.9, 0.5, -0.3], "DD-r²SCAN": [-6.6, -6.0, -6.3, 1.9, 0.5, -0.3], "r²SCAN": [-6.3, -5.7, -6.1, 1.8, 0.4, -0.3], "HSEsol": [-6.2, -5.7, -5.9, 1.8, 0.5, -0.3]}, "relaxation_volume_Å3": {"HSE06": -6.3, "DD-r²SCAN": -6.5, "r²SCAN": -6.5, "HSEsol": -6.0}, "relaxation_volume_with_the_Fermi_level_at_the_conduction_band_Å3": {"HSE06": -1.6, "DD-r²SCAN": -1.8, "r²SCAN": -2.1, "HSEsol": -1.7}, "slopes_of_the_formation_energy": {"meV_per_%_of_biaxial_strain": {"(0 0 1)": {"HSE06": 60, "DD-r²SCAN": 63, "r²SCAN": 59, "HSEsol": 58}, "(0 1 0)": {"HSE06": 65, "DD-r²SCAN": 69, "r²SCAN": 66, "HSEsol": 64}, "(1 0 0)": {"HSE06": 54, "DD-r²SCAN": 57, "r²SCAN": 55, "HSEsol": 53}}, "meV_per_%_of_strain_under_uniaxial_stress": {"[1 1 0]": {"HSE06": 28, "DD-r²SCAN": 29, "r²SCAN": 27, "HSEsol": 27}, "[1 -1 0], [1 0 1]": {"HSE06": 20, "DD-r²SCAN": 22, "r²SCAN": 20, "HSEsol": 20}, "[1 0 -1]": {"HSE06": 32, "DD-r²SCAN": 33, "r²SCAN": 32, "HSEsol": 32}, "[0 1 -1]": {"HSE06": 44, "DD-r²SCAN": 45, "r²SCAN": 43, "HSEsol": 43}, "[0 1 1]": {"HSE06": 0, "DD-r²SCAN": 1, "r²SCAN": 1, "HSEsol": 0}}}}, {"charge": 0, "net_spin_μB": 1, "structure_in_HSE06": {"point_group_within_0.04_Å": "1", "in_words": "One Hf has 5 O at 2.06 to 2.23 Å, and lies on a site of Y, which in the perfect crystal has 6 neighbours at a mean 2.28 Å. A site of O, which in the perfect crystal has 4 neighbours at a mean 2.28 Å, is empty, with 3 Y at 2.23 to 2.33 Å and 1 Hf at 2.36 Å from its middle. The largest moments, in μB, are 0.23 on Y and 0.21 on Y.", "nearest_atoms_Å": ["Hf 0.44 -0.83 -0.71", "O 1.92 -1.90 0.27", "O 1.92 0.26 -1.65", "O -0.38 -2.32 -1.99", "O -0.80 0.41 -1.99", "Y 0.71 1.92 2.29", "O -0.84 -1.98 0.71", "Y -1.90 1.95 -0.61", "Y -1.92 -0.45 1.98"]}, "Bader_charges_and_volumes_in_HSE06": "Hf +1.73 e and 21.3 Å³", "elastic_dipole_eV": {"HSE06": [-4.2, -4.1, -4.5, 2.0, 0.1, -1.0], "DD-r²SCAN": [-4.6, -4.4, -4.9, 2.2, 0.0, -1.2], "r²SCAN": [-4.5, -4.2, -4.9, 2.1, 0.0, -1.1], "HSEsol": [-4.3, -4.3, -4.7, 2.0, 0.2, -0.9]}, "relaxation_volume_Å3": {"HSE06": -4.6, "DD-r²SCAN": -4.8, "r²SCAN": -4.9, "HSEsol": -4.5}, "slopes_of_the_formation_energy": {"meV_per_%_of_biaxial_strain": {"(0 0 1)": {"HSE06": 39, "DD-r²SCAN": 41, "r²SCAN": 37, "HSEsol": 38}, "(0 1 0)": {"HSE06": 47, "DD-r²SCAN": 52, "r²SCAN": 52, "HSEsol": 48}, "(1 0 0)": {"HSE06": 45, "DD-r²SCAN": 47, "r²SCAN": 46, "HSEsol": 46}}, "meV_per_%_of_strain_under_uniaxial_stress": {"[1 1 0]": {"HSE06": 27, "DD-r²SCAN": 31, "r²SCAN": 28, "HSEsol": 26}, "[1 -1 0]": {"HSE06": 4, "DD-r²SCAN": 2, "r²SCAN": 2, "HSEsol": 5}, "[1 0 -1]": {"HSE06": 20, "DD-r²SCAN": 21, "r²SCAN": 21, "HSEsol": 21}, "[1 0 1]": {"HSE06": 18, "DD-r²SCAN": 21, "r²SCAN": 21, "HSEsol": 17}, "[0 1 -1]": {"HSE06": 42, "DD-r²SCAN": 46, "r²SCAN": 44, "HSEsol": 42}, "[0 1 1]": {"HSE06": -6, "DD-r²SCAN": -7, "r²SCAN": -7, "HSEsol": -5}}}}, {"charge": -1, "net_spin_μB": 0, "structure_in_HSE06": {"point_group_within_0.1_Å": "1", "in_words": "One Hf has 4 O at 2.07 to 2.21 Å and 1 O at 2.39 Å, and lies 0.40 Å from a site of Y, which in the perfect crystal has 6 neighbours at a mean 2.28 Å. A site of O, which in the perfect crystal has 4 neighbours at a mean 2.28 Å, is empty, with 3 Y at 2.27 to 2.30 Å and 1 Hf at 2.65 Å from its middle.", "nearest_atoms_Å": ["Hf 0.51 -0.91 -0.82", "O 1.86 0.53 -1.46", "O 1.84 -1.78 0.50", "O -0.62 -2.34 -1.90", "O -0.85 0.45 -1.92", "Y -1.99 1.94 -0.55", "Y 0.65 2.00 2.46", "Y -1.97 -0.37 2.06", "O -0.90 -1.92 0.82"]}, "elastic_dipole_eV": {"HSE06": [0.5, -0.3, 0.0, 2.9, -1.1, 0.7], "DD-r²SCAN": [0.2, -0.4, -0.4, 3.0, -1.3, 0.5], "HSEsol": [0.2, -0.7, -0.3, 2.9, -1.0, 0.7]}, "relaxation_volume_Å3": {"HSE06": 0.1, "DD-r²SCAN": -0.2, "HSEsol": -0.3}, "relaxation_volume_with_the_Fermi_level_at_the_conduction_band_Å3": {"HSE06": -4.5, "DD-r²SCAN": -4.9, "HSEsol": -4.6}, "slopes_of_the_formation_energy": {"meV_per_%_of_biaxial_strain": {"(0 0 1)": {"HSE06": -2, "DD-r²SCAN": -2, "HSEsol": 1}, "(0 1 0)": {"HSE06": -8, "DD-r²SCAN": -1, "HSEsol": -6}, "(1 0 0)": {"HSE06": 7, "DD-r²SCAN": 10, "HSEsol": 13}}, "meV_per_%_of_strain_under_uniaxial_stress": {"[1 1 0]": {"HSE06": -9, "DD-r²SCAN": -7, "HSEsol": -8}, "[1 -1 0]": {"HSE06": 7, "DD-r²SCAN": 6, "HSEsol": 9}, "[1 0 -1]": {"HSE06": -17, "DD-r²SCAN": -16, "HSEsol": -14}, "[1 0 1]": {"HSE06": 10, "DD-r²SCAN": 15, "HSEsol": 10}, "[0 1 -1]": {"HSE06": 38, "DD-r²SCAN": 39, "HSEsol": 40}, "[0 1 1]": {"HSE06": -32, "DD-r²SCAN": -31, "HSEsol": -30}}}}], "levels": [{"transition": "(+1/0)", "above_the_valence_band_eV": {"HSE06": 5.07, "DD-r²SCAN": 5.8, "r²SCAN": 4.23, "HSEsol": 5.11}, "growth_of_its_distance_from_the_valence_band_meV_per_GPa": {"HSE06": 11, "DD-r²SCAN": 10, "r²SCAN": 10, "HSEsol": 9}, "growth_of_its_distance_from_the_conduction_band_meV_per_GPa": {"HSE06": 18, "DD-r²SCAN": 19, "r²SCAN": 17, "HSEsol": 18}}, {"transition": "(0/-1)", "above_the_valence_band_eV": {"HSE06": 5.36, "DD-r²SCAN": 6.2, "HSEsol": 5.39}, "growth_of_its_distance_from_the_valence_band_meV_per_GPa": {"HSE06": 29, "DD-r²SCAN": 28, "HSEsol": 27}, "growth_of_its_distance_from_the_conduction_band_meV_per_GPa": {"HSE06": 0, "DD-r²SCAN": 1, "HSEsol": 0}}], "agreement_of_the_methods": "Each of the defect's volumes and slopes has 3 to 4 methods. Of the 29 that aren't close to zero, they agree on every sign, and their range is a median 8% of the largest size. They agree on the order of the charges' volumes.", "series_in_HSE06": {"hydrostatic_pressure": {"volume_change_%": [-1.5, 0.0, 1.5], "pressure_GPa": [2.31, 0.0, -2.16], "band_gap_eV": [5.75, 5.685, 5.621], "charge_+1": {"change_in_formation_energy_meV": [-91, 0, 82], "the_same_at_the_conduction_band_meV": [-26, 0, 18], "mean_distance_from_Hf_to_its_5_nearest_O_Å": [2.114, 2.121, 2.128], "mean_distance_from_an_empty_site_of_O_to_its_neighbours_Å": [2.313, 2.331, 2.35]}, "charge_0": {"change_in_formation_energy_meV": [-68, 0, 60], "mean_distance_from_Hf_to_its_5_nearest_O_Å": [2.126, 2.134, 2.141], "mean_distance_from_an_empty_site_of_O_to_its_neighbours_Å": [2.278, 2.296, 2.315]}, "charge_-1": {"change_in_formation_energy_meV": [-2, 0, -5], "mean_distance_from_Hf_to_its_4_nearest_O_Å": [2.114, 2.12, 2.126], "mean_distance_from_an_empty_site_of_O_to_its_neighbours_Å": [2.358, 2.376, 2.395]}, "(+1/0)_above_the_valence_band_eV": [5.089, 5.066, 5.044], "(0/-1)_above_the_valence_band_eV": [5.425, 5.359, 5.295]}, "biaxial_strain_on_(0 0 1)_unless_another_is_named": {"strain_%": [-2.0, -1.0, 0.0, 1.0, 2.0], "stress_GPa": [-4.82, -2.34, 0.0, 2.22, 4.31], "volume_change_per_unit_strain": 1.02, "band_gap_eV": [5.732, 5.714, 5.685, 5.617, 5.537], "rise_of_the_valence_top_beyond_its_mean_slope_meV": [33, 13, 0, 23, 56], "charge_+1": {"plane": ["(0 1 0)", "(0 1 0)", null, "(1 0 0)", "(1 0 0)"], "change_in_formation_energy_meV": [-114, -55, 0, 72, 146], "the_same_at_the_conduction_band_meV": [-67, -27, 0, 3, -2], "mean_distance_from_Hf_to_its_5_nearest_O_Å": [2.113, 2.117, 2.121, 2.126, 2.132], "mean_distance_from_an_empty_site_of_O_to_its_neighbours_Å": [2.307, 2.319, 2.331, 2.348, 2.364]}, "charge_0": {"plane": ["(0 1 0)", "(0 1 0)", null, "(0 0 1)", "(0 0 1)"], "change_in_formation_energy_meV": [-124, -52, 0, 38, 74], "mean_distance_from_Hf_to_its_5_nearest_O_Å": [2.131, 2.13, 2.134, 2.14, 2.148], "mean_distance_from_an_empty_site_of_O_to_its_neighbours_Å": [2.262, 2.282, 2.296, 2.305, 2.314]}, "charge_-1": {"plane": ["(1 0 0)", "(1 0 0)", null, "(0 1 0)", "(0 1 0)"], "change_in_formation_energy_meV": [-56, -23, 0, -34, -83], "mean_distance_from_Hf_to_its_4_nearest_O_Å": [2.111, 2.116, 2.12, 2.122, 2.124], "mean_distance_from_an_empty_site_of_O_to_its_neighbours_Å": [2.347, 2.361, 2.376, 2.393, 2.41]}, "(+1/0)_above_the_valence_band_eV": [5.056, 5.07, 5.066, 5.032, 4.994], "(0/-1)_above_the_valence_band_eV": [5.427, 5.388, 5.359, 5.288, 5.202]}, "uniaxial_stress_along_[1 1 0]_unless_another_is_named": {"strain_%": [-1.0, 0.0, 1.0], "stress_GPa": [-1.86, 0.0, 1.8], "volume_change_per_unit_strain": 0.41, "band_gap_eV": [5.696, 5.685, 5.658], "rise_of_the_valence_top_beyond_its_mean_slope_meV": [5, 0, 8], "charge_+1": {"direction": ["[0 1 -1]", null, "[0 1 1]"], "change_in_formation_energy_meV": [-39, 0, 4], "the_same_at_the_conduction_band_meV": [-28, 0, -23], "mean_distance_from_Hf_to_its_5_nearest_O_Å": [2.117, 2.121, 2.121], "mean_distance_from_an_empty_site_of_O_to_its_neighbours_Å": [2.329, 2.331, 2.342]}, "charge_0": {"direction": ["[0 1 -1]", null, "[0 1 1]"], "change_in_formation_energy_meV": [-43, 0, -10], "mean_distance_from_Hf_to_its_5_nearest_O_Å": [2.129, 2.134, 2.134], "mean_distance_from_an_empty_site_of_O_to_its_neighbours_Å": [2.293, 2.296, 2.305]}, "charge_-1": {"direction": ["[0 1 -1]", null, "[0 1 1]"], "change_in_formation_energy_meV": [-45, 0, -41], "mean_distance_from_Hf_to_its_4_nearest_O_Å": [2.117, 2.12, 2.12], "mean_distance_from_an_empty_site_of_O_to_its_neighbours_Å": [2.375, 2.376, 2.387]}, "(+1/0)_above_the_valence_band_eV": [5.062, 5.066, 5.051], "(0/-1)_above_the_valence_band_eV": [5.358, 5.359, 5.328]}}, "run_times": ["HSE06 relaxation and search for lower states of the perfect supercell, in the DFT code (160 atoms): 39 s on one H200.", "HSE06 relaxation and search for lower states, in the DFT code, 3 runs (159 atoms): 48 to 133 s each on one H100.", "HSE06 relaxations and searches for lower states under strain of the perfect supercell, in the DFT code, 4 runs (160 atoms): 62 to 134 s each on one H200.", "HSE06 relaxations and searches for lower states under strain of the perfect supercell, in the DFT code, 2 runs (160 atoms): 76 to 123 s each on one H100.", "HSE06 relaxations and searches for lower states under strain, in the DFT code, 3 runs (159 atoms): 337 to 1,057 s each on one H100.", "DD-r²SCAN relaxation and search for lower states of the perfect supercell, in the DFT code (160 atoms): 51 s on one H200.", "DD-r²SCAN relaxation and search for lower states, in the DFT code, 3 runs (159 atoms): 91 to 208 s each on one H100.", "r²SCAN relaxation and search for lower states of the perfect supercell, in the DFT code (160 atoms): 117 s on 16 vCPUs (AMD EPYC).", "r²SCAN relaxation and search for lower states, in the DFT code, 3 runs (159 atoms): 680 to 2,294 s each on 16 vCPUs (AMD EPYC 9755).", "HSEsol relaxation and search for lower states of the perfect supercell, in the DFT code (160 atoms): 76 s on one H100.", "HSEsol relaxation and search for lower states, in the DFT code, 3 runs (159 atoms): 62 to 82 s each on one H100."]}